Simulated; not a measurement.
{"formula": "BaAgIn5", "space_group": "P4/mmm", "property": "orbital make-up of the electronic states", "method": {"name": "r²SCAN, with Löwdin's projections of the states", "program": "our DFT code", "known_error": "In our tests on 61 crystals, our DFT code and VASP agreed within 0.05 eV on a centre and 1 point on a share nine times in ten, but another choice of orbitals often changes a share by 10 to 60% of itself, and typically moves a centre by 0.1 eV, or by 0.3 for an early metal's d and 0.7 for a metal's p."}, "notes": ["Our DFT code projects the states on free atoms' orbitals, made orthogonal by Löwdin's method, and our own script averages over energy, so counts and shares are approximate.", "A shell's centre is the mean energy of the middle 80% of its filled states, over all its element's atoms, and its marks are the means around their 10% and 90% points. Its count includes its share of the bonds, so a formally empty shell has one too.", "Energies are from the Fermi level, and states are counted down to −12 eV, or −17 for Ba 5p, In 5s and In 5p. A shell may have gaps between its marks, so its centre is a mean and needn't be a level. Weight in a distant band can pull a mark far out, and the centre too.", "Densities of states are of both spins, and are converged to about 5%, except beside narrow peaks and in dips. Those at the Fermi level are averaged over about 0.1 eV, so beside a steep edge they take in its tail.", "The rest of the states lies in shells that aren't named, such as most elements' outer s, or in no orbital, as between the atoms. Most metals' empty p shells aren't projected on, so their neighbours' counts and shares take in part of that weight.", "The empty d shell of Ba is projected on for the shares, and not for the counts.", "The d shell of Ba is wide enough to take in part of the neighbours' states, so its weight at the Fermi level can be too high.", "These states are calculated without spin–orbit coupling, which would split Ba 5p and In 5p."], "structure": {"cell": {"a": 4.977, "c": 7.863}, "sites": [["Ba", "1a", 0, 0, 0], ["Ag", "1b", 0, 0, 0.5], ["In", "1c", 0.5, 0.5, 0], ["In", "4i", 0, 0.5, 0.3052]], "relaxed_in": "r²SCAN", "starting_structure": "a guess, made by putting other elements into a known structure and scaling its cell"}, "values": {"filled_shells": {"Ba 5p": {"electrons_per_atom": 5.9, "centre_eV": -13.51, "lower_mark_eV": -13.7, "upper_mark_eV": -12.1}, "Ag 4d": {"electrons_per_atom": 9.7, "centre_eV": -5.49, "lower_mark_eV": -6.2, "upper_mark_eV": -4.6}, "In 5s": {"electrons_per_atom": 1.4, "centre_eV": -5.05, "lower_mark_eV": -7.6, "upper_mark_eV": -1.9}, "In 5p": {"electrons_per_atom": 2.0, "centre_eV": -2.65, "lower_mark_eV": -7.3, "upper_mark_eV": -0.5}}, "states_at_the_fermi_level_per_eV_per_atom": 0.49, "mean_states_per_eV_per_atom_in_ranges_from_the_fermi_level": {"−1.5 to 0 eV": 0.49, "−0.3 to 0 eV": 0.4, "0 to 0.3 eV": 0.48, "0 to 1.5 eV": 0.43}, "shares_at_the_fermi_level_percent": {"In 5p": 65, "Ba 5d": 14, "In 5s": 13, "Ag 4d": 2, "the rest": 4}, "states_at_the_fermi_level_per_eV_per_atom_of_its_element": {"Ba 5d": 0.49, "Ag 4d": 0.085, "In 5s": 0.092, "In 5p": 0.45}}, "ground_state": {"method": "r²SCAN", "program": "our DFT code", "energy_above_hull_meV_per_atom": 142, "magnetic_order": "none"}, "notes_on_the_results": {"notes": ["Within 1.5 eV of the Fermi level the density of states, per eV and atom and averaged over about 0.1 eV, is highest (0.61) at −1.20 eV. Within 1.5 eV of the Fermi level it is lowest (0.31) at +1.15 eV."]}, "run_times": {"this_property": ["Our DFT code, r²SCAN single point with density of states, 2 runs (7 atoms, 245 k-points, 1,521-point k-mesh for the density of states): 38 s each on 4 vCPUs (AMD EPYC).", "Of these, the runs added for the analysis of the shells (methods run: r²SCAN) used 2.5 vCPU-minutes.", "Of these, the runs added for the analysis of the Fermi level (methods run: r²SCAN) used 2.5 vCPU-minutes.", "A calculation may also rest on runs that weren't added for it."]}}